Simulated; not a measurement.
{"film": "amorphous In–Ga–Zn oxide (In:Ga:Zn = 3:1:2)", "defect": "an added H₂ molecule", "series": "H₂ molecules in amorphous In–Ga–Zn oxide (In:Ga:Zn = 3:1:2), from site to site", "method": "Plane-wave PAW DFT in our DFT code, at the one k-point (¼, ¼, ¼) and at the film's own fixed lattice. r²SCAN found the structures, with the middle of a smooth cutoff at 330 eV in the searches and then at 540 eV. HSE06, DD-PBE0 and HISS are single points at those structures, at 510 eV. DD-PBE0 has 1/ε∞ = 0.26 of exact exchange, by the film's calculated ε∞, and HISS is a double range-separated hybrid. An even number of electrons was relaxed without spin, and then tested for a lower magnetic state in r²SCAN, but in the hybrids only at saddles with a narrow gap. \"HSE06, relaxed\" is no single point, but has each structure converged again in HSE06. At each charge DFT relaxed starting structures about the site, and for a full shell that stayed there a learned potential proposed more. The lowest form at the site was taken, which needn't be the lowest in the cell. Where hops were searched, it then settled, step by step, into any lower minimum that it reaches with its electrons kept, either over less than 0.2 eV or, if that minimum is no hop away, by a way no higher than its lowest hop. Values are for the settled form unless they say otherwise. Only intact H₂ was searched, and a split pair may lie lower. Its turning is treated as a harmonic vibration, which is crude in a wide void. A hop moves an O or H by over 1.5 Å to another site, or changes what an H is bonded to. It keeps any trapped electrons at every minimum and saddle on its way, and in r²SCAN has a barrier back of at least 0.15 eV. Its barrier is r²SCAN's highest saddle over the start, with no zero-point energy or correction for images. Where it has several, those within 0.1 eV of that one were tested too, and some lower ones, as where its prefactor is large. Its rate adds the waiting time over any of them that lengthens the wait by a quarter or more in some method. An untested one may still be the slowest. A rate is along that one way, and counts no time in any minimum but the start. A hop's end may fall further. A single hop may be undone, so these aren't the activation energies of diffusion. Climbing-image nudged elastic bands (NEBs) ran towards the likeliest neighbouring minima. A saddle was sought at each hump, and any that converged was relaxed down both sides, until saddles, or NEBs with no hump, joined the two ends, or a few rounds had run. The lowest hops found are given, with each sort of end in turn. Rates are from harmonic transition-state theory with quantum modes and no thermal expansion, times Skodje and Truhlar's tunnelling factor for a parabolic barrier. A prefactor is one saddle's rate divided by exp(−barrier/kT), so it includes the zero-point energy, which the barrier leaves out. Every method's rate has r²SCAN's prefactor, in which any other mode within 15 cm⁻¹ of zero counts as 15. The modes are the whole cell's, at the lower cutoff. Structures and charges are r²SCAN's. In, Ga and Zn count as bonded to O within 2.65, 2.35 and 2.5 Å, and to H within 2.45, 2.2 and 2.25. A bond to O is broken or made if it passes that by 0.15 Å on both sides. Coordinates are in Å from the O, the vacant site, the H or the middle of two H.", "film's_making": "The film is modelled by 7 cubic, periodic and stoichiometric cells of 168 atoms, with no surface and no hydrogen of their own. A learned potential cooled each from a melt, at 10 K/ps from 1,900 to 700 K, at no pressure. 1 more of this film's cells was dropped for beginning to crystallise. r²SCAN relaxed the cells to zero pressure, though a cube keeps a shear stress of about 1 GPa, and aged them: it put a vacancy (neutral, and +2) or a proton at each O, or a hydride beside each metal atom, relaxed, undid that and relaxed again, and kept any form that was over 0.04 eV lower with no O–O or metal–metal bond. A wider search can still find lower ones. A sputtered or ALD film isn't made so, and its structure may differ.", "known_errors": "At 34 sites r²SCAN's search was repeated with twice the effort and another seed. Of their 50 lowest barriers, 37 stayed within 0.05 eV. The rest moved by a median of 24%, and three several-fold, mostly as the defect began in another form. At the full cutoff and with opposite finite differences, 12 hops' r²SCAN prefactors moved by 0.08 of a decade (root mean square; 20%), but the harmonic approximation itself wasn't tested. Converged again in cells eight times as large, in r²SCAN at the lower cutoff, 61 barriers moved by 0.10 eV (root mean square; 12% of their mean), and most where the defect rearranges the film widely. Nine more had saddles whose filled level lay over r²SCAN's conduction edge or within 0.3 eV of it, and at least four of those ionised. Even with their electrons kept at the defect, the nine fell by 25% on average (17% in HSE06 at those structures), and two by over 75%. At the same structures, 31 r²SCAN barriers differed in VASP by 0.05 eV (root mean square; 6%). Against the RPA at the same structures, 36 barriers of defects with H were on average 12% lower in r²SCAN, and 7 to 8% in HSE06 and DD-PBE0, while HISS's scattered by 12%. For 24 of bare vacancies, the root mean square difference was 5% in HSE06 and DD-PBE0, 10% in r²SCAN and 14% in HISS.", "lab_check": "We found no measured barrier or rate that is known to be this defect's, so these values are unchecked. Models of films' anneals and transistors' drift that were built on like calculations have missed their tests against measurements.", "cell": {"atoms": "In36 Ga12 Zn24 O96", "side_Å": 12.87, "film's_density_g/cm³": 6.19}, "site": "cell 2, site 152, an O that was chosen beside its cell's widest void", "charges": [{"charge": "0", "start": {"hydrogen_is": "H₂", "hydrogen": [{"nearest_O_Å": 2.411, "other_H_Å": 0.747, "Bader_charge_e": 0.0}, {"nearest_O_Å": 2.411, "other_H_Å": 0.747, "Bader_charge_e": -0.02}]}, "search": "33 relaxations at neighbouring places, 33 NEBs and 38 saddles", "ionising": "It can give electrons to the conduction band, as it becomes two hydroxyls. In r²SCAN the lowest such way found has its top 1.93 eV over the start. That is only an upper bound, and has no rate, since the band lies well over its true edge at this k-point.", "hops": [{"hop": "from H₂ to one H on metal and a hydroxyl", "saddles_on_the_way": 1, "H_moves_Å": [2.04, 3.36], "film's_change": {"furthest_move": "O by 0.85 Å", "move_over_0.5_Å": "3 O", "bonds_broken": "2 In–O and 1 Zn–O", "bonds_made": "1 Zn–O"}, "saddle": {"its_unstable_mode_moves_most": "H", "hydrogen": [{"nearest_O_Å": 1.73, "other_H_Å": 0.781, "Bader_charge_e": 0.16}, {"nearest_O_Å": 2.496, "its_metals": "Zn at 2.03 Å (4 O)", "other_H_Å": 0.781, "Bader_charge_e": -0.2}], "atoms_within_3.5_Å_of_the_moving_H_xyz": "H 0.00 0.00 0.00; H -0.02 -0.55 -0.55; Zn -0.25 0.71 1.89; O 0.15 -1.52 -1.98; O -2.03 0.01 1.59; In 1.56 -1.99 1.00; O 0.77 2.33 1.31; O 0.64 -0.89 2.56; O 1.35 1.71 -1.86; O 2.80 -0.15 0.87; In 2.54 1.78 -0.01; In 0.73 0.12 -3.03", "imaginary_wavenumber_cm⁻¹": 244}, "end": {"hydrogen_is": "one H on metal and a hydroxyl", "hydrogen": [{"nearest_O_Å": 0.97, "next_O_Å": 2.34, "between_those_O_Å": 3.27, "nearest_O's_metals": "Ga at 1.89 Å (4 O), In at 2.10 Å (5 O)", "other_H_Å": 2.148, "Bader_charge_e": 0.6}, {"nearest_O_Å": 2.54, "its_metals": "In at 1.73 Å (4 O)", "other_H_Å": 2.148, "Bader_charge_e": -0.37}]}, "end_over_the_start_eV": {"r²SCAN": -0.53, "HSE06": -0.75, "DD-PBE0": -0.77, "HISS": -0.89, "HSE06, relaxed": -0.73}, "barrier_eV": {"r²SCAN": 0.47, "HSE06": 0.45, "DD-PBE0": 0.45, "HISS": 0.45, "HSE06, relaxed": 0.46}, "barrier's_range_across_methods": {"eV": 0.03, "percent_of_their_mean": 6}, "repeats": [{"method": "Exact exchange with RPA correlation in our DFT code, on r²SCAN's orbitals, with a screening cutoff of 200 eV and at the same k-point and structures. The program warns of so coarse a mesh, but in one InGaZnO₄ cell a 2×2×2 one moved a level and two barriers by under 0.01 eV (about 1% of a barrier).", "barrier_eV": 0.53}], "zero-point_change_eV": 0.01, "rates": {"100 °C": {"prefactor_THz": 0.79, "log10_of_the_rate_per_second": {"r²SCAN": 5.5, "HSE06": 5.8, "DD-PBE0": 5.8, "HISS": 5.8, "HSE06, relaxed": 5.7}, "range_in_decades": 0.3, "H's_rate_over_D's": 1.5}, "250 °C": {"prefactor_THz": 0.75, "log10_of_the_rate_per_second": {"r²SCAN": 7.3, "HSE06": 7.5, "DD-PBE0": 7.5, "HISS": 7.6, "HSE06, relaxed": 7.4}, "range_in_decades": 0.2, "H's_rate_over_D's": 1.6}, "400 °C": {"prefactor_THz": 0.71, "log10_of_the_rate_per_second": {"r²SCAN": 8.3, "HSE06": 8.5, "DD-PBE0": 8.5, "HISS": 8.5, "HSE06, relaxed": 8.4}, "range_in_decades": 0.2, "H's_rate_over_D's": 1.5}}}, {"hop": "from H₂ to one H on metal and a hydroxyl", "saddles_on_the_way": 1, "H_moves_Å": [1.6, 1.19], "film's_change": {"furthest_move": "In by 0.48 Å", "bonds_broken": "1 In–O"}, "saddle": {"its_unstable_mode_moves_most": "H", "hydrogen": [{"nearest_O_Å": 2.232, "its_metals": "Zn at 1.79 Å (4 O)", "other_H_Å": 1.01, "Bader_charge_e": -0.4}, {"nearest_O_Å": 1.23, "next_O_Å": 2.67, "between_those_O_Å": 3.26, "nearest_O's_metals": "Ga at 2.04 Å (6 O), In at 2.12 Å (5 O), In at 2.37 Å (6 O)", "other_H_Å": 1.01, "Bader_charge_e": 0.4}], "atoms_within_3.5_Å_of_the_moving_H_xyz": "H 0.00 0.00 0.00; H -0.58 -0.45 0.69; O 0.83 0.36 -0.83; In 0.43 -1.35 -2.02; Zn -0.55 -0.51 2.48; In 2.32 0.63 0.99; O 0.57 1.22 2.30; O -0.93 2.60 -0.38; Ga 0.68 2.28 -1.50; O 0.36 -2.85 -0.42; Ga 0.01 2.64 1.22; O 1.65 2.62 0.24; O 2.53 -1.36 1.66; O -1.53 -1.08 -2.80", "imaginary_wavenumber_cm⁻¹": 844}, "end": {"hydrogen_is": "one H on metal and a hydroxyl", "hydrogen": [{"nearest_O_Å": 2.395, "its_metals": "Zn at 1.76 Å (4 O), In at 1.88 Å (4 O)", "other_H_Å": 2.282, "Bader_charge_e": -0.41}, {"nearest_O_Å": 0.97, "next_O_Å": 2.42, "between_those_O_Å": 2.85, "nearest_O's_metals": "Ga at 2.15 Å (6 O), In at 2.16 Å (5 O), In at 2.55 Å (6 O)", "other_H_Å": 2.282, "Bader_charge_e": 0.56}]}, "end_over_the_start_eV": {"r²SCAN": 0.48, "HSE06": 0.34, "DD-PBE0": 0.34, "HISS": 0.33, "HSE06, relaxed": 0.33}, "barrier_eV": {"r²SCAN": 0.71, "HSE06": 0.75, "DD-PBE0": 0.76, "HISS": 0.93, "HSE06, relaxed": 0.75}, "barrier's_range_across_methods": {"eV": 0.21, "percent_of_their_mean": 27}, "zero-point_change_eV": -0.05, "rates": {"100 °C": {"prefactor_THz": 12.0, "log10_of_the_rate_per_second": {"r²SCAN": 3.4, "HSE06": 2.9, "DD-PBE0": 2.7, "HISS": 0.6, "HSE06, relaxed": 2.9}, "range_in_decades": 2.9, "H's_rate_over_D's": 2.9}, "250 °C": {"prefactor_THz": 4.8, "log10_of_the_rate_per_second": {"r²SCAN": 5.8, "HSE06": 5.5, "DD-PBE0": 5.3, "HISS": 3.8, "HSE06, relaxed": 5.5}, "range_in_decades": 2.1, "H's_rate_over_D's": 2.5}, "400 °C": {"prefactor_THz": 2.8, "log10_of_the_rate_per_second": {"r²SCAN": 7.1, "HSE06": 6.8, "DD-PBE0": 6.7, "HISS": 5.5, "HSE06, relaxed": 6.8}, "range_in_decades": 1.6, "H's_rate_over_D's": 2.2}}}, {"hop": "H₂ moves to another place", "saddles_on_the_way": 1, "H_moves_Å": [4.17, 3.97], "film's_change": {"furthest_move": "O by 0.33 Å", "bonds_made": "1 In–O"}, "saddle": {"its_unstable_mode_moves_most": "H", "hydrogen": [{"nearest_O_Å": 1.958, "other_H_Å": 0.753, "Bader_charge_e": -0.01}, {"nearest_O_Å": 1.869, "its_metals": "In at 2.38 Å (5 O)", "other_H_Å": 0.753, "Bader_charge_e": -0.01}], "atoms_within_3.5_Å_of_the_moving_H_xyz": "H 0.00 0.00 0.00; H 0.29 0.18 0.67; O -1.74 -0.67 -0.61; Zn -1.85 1.30 -0.26; O -0.29 2.13 -0.98; O 1.91 0.36 1.59; In 1.71 1.89 -0.15; O 0.56 -2.34 0.99; Ga 2.12 -1.36 0.87; O 1.47 -0.14 -2.47; In -0.84 -2.67 -0.69; In -2.28 -0.98 1.48; O -2.45 1.05 1.50; In 0.18 1.37 -2.99; O 2.81 -1.90 -0.82", "imaginary_wavenumber_cm⁻¹": 265}, "end": {"hydrogen_is": "H₂", "hydrogen": [{"nearest_O_Å": 1.853, "other_H_Å": 0.761, "Bader_charge_e": 0.06}, {"nearest_O_Å": 2.187, "other_H_Å": 0.761, "Bader_charge_e": -0.08}]}, "end_over_the_start_eV": {"r²SCAN": 0.51, "HSE06": 0.46, "DD-PBE0": 0.45, "HISS": 0.42, "HSE06, relaxed": 0.44}, "barrier_eV": {"r²SCAN": 0.88, "HSE06": 0.85, "DD-PBE0": 0.84, "HISS": 0.82, "HSE06, relaxed": 0.86}, "barrier's_range_across_methods": {"eV": 0.07, "percent_of_their_mean": 8}, "zero-point_change_eV": 0.07, "rates": {"100 °C": {"prefactor_THz": 0.2, "log10_of_the_rate_per_second": {"r²SCAN": -0.6, "HSE06": -0.1, "DD-PBE0": 0.0, "HISS": 0.3, "HSE06, relaxed": -0.3}, "range_in_decades": 0.9, "H's_rate_over_D's": 1.1}, "250 °C": {"prefactor_THz": 0.29, "log10_of_the_rate_per_second": {"r²SCAN": 2.9, "HSE06": 3.3, "DD-PBE0": 3.4, "HISS": 3.6, "HSE06, relaxed": 3.2}, "range_in_decades": 0.6, "H's_rate_over_D's": 1.2}, "400 °C": {"prefactor_THz": 0.33, "log10_of_the_rate_per_second": {"r²SCAN": 4.9, "HSE06": 5.2, "DD-PBE0": 5.2, "HISS": 5.4, "HSE06, relaxed": 5.1}, "range_in_decades": 0.5, "H's_rate_over_D's": 1.3}}}]}], "note_on_the_runs": "A run of rough relaxations has up to four, with the time of all and the steps of the longest.", "run_times": ["rough r²SCAN relaxations of a search, in our DFT code, 9 runs (170 atoms): 94 to 834 s each on 8 vCPUs (AMD EPYC).", "rough r²SCAN bands, with their saddles and descents, in our DFT code, 33 runs (170 atoms): 173 to 3,279 s each on 8 vCPUs (AMD EPYC).", "r²SCAN saddle search and single point, in our DFT code, 4 runs (170 atoms): 285 to 1,068 s each on 8 vCPUs (AMD EPYC).", "single points in HSE06, DD-PBE0, HISS, with the search for lower states, in our DFT code, 6 runs (170 atoms): 41 to 65 s each on one H200.", "HSE06 saddle search and single point, in our DFT code, 3 runs (170 atoms): 34 to 40 s each on one H200.", "r²SCAN relaxation and single point, in our DFT code, 3 runs (170 atoms): 172 to 292 s each on 8 vCPUs (AMD EPYC).", "HSE06 relaxation and single point, in our DFT code, 3 runs (170 atoms): 22 to 29 s each on one H200.", "the whole cell's rough r²SCAN force constants, by finite differences, in our DFT code, 4 runs (170 atoms): 171 to 229 s each on one H200.", "single point with r²SCAN, then the RPA, in our DFT code, 2 runs (170 atoms): 87 to 94 s each on one H200."]}